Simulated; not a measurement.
{"series": "α-In₂Se₃-type In₂S₃ (fourfold side up) on α-In₂Se₃-type In₂S₃ (fourfold side down), antiparallel", "what_changes": "the vertical field", "about": "These values are gathered from the members' own records, and the series may have further members that aren't given here. A pair of members is compared in the methods that have both. The methods disagree on it if two put it in opposite orders, each by more than any stated margin, and it's otherwise too close to tell if one is within that margin. Signs are counted likewise. A percentage is null where the mean size is within the margin. Agreement between methods doesn't show that they're right.", "quantities": [{"quantity": "the gap in the first hollow (AbBcA BaCcB), in eV", "methods_and_checks": ["Plane-wave PAW DFT in VASP, for free-standing layers with static nuclei, each in its method's own structure. Any values in HSE06 or the RPA are instead single points on the r²SCAN+rVV10 structures. Each layer's type of structure is assumed, and it may never have been made in that form. A stacking's letters are its planes' sites from the bottom, with capitals for the anions and a space between layers. A step is the electrostatic potential in the vacuum above less that below. The response to a field wasn't checked against measurements. The atoms are held."], "members": [{"member": "−2 V/nm", "r²SCAN+rVV10": 1.307, "LDA": 0.795, "HSE06": 1.745}, {"member": "−1 V/nm", "r²SCAN+rVV10": 1.4, "LDA": 0.844}, {"member": "−0.4 V/nm", "r²SCAN+rVV10": 1.434, "LDA": 0.862}, {"member": "0 V/nm", "r²SCAN+rVV10": 1.441, "LDA": 0.866, "HSE06": 1.932}, {"member": "+0.4 V/nm", "r²SCAN+rVV10": 1.431, "LDA": 0.863}, {"member": "+1 V/nm", "r²SCAN+rVV10": 1.395, "LDA": 0.849}, {"member": "+2 V/nm", "r²SCAN+rVV10": 1.298, "LDA": 0.802, "HSE06": 1.724}], "agreement": {"margin": 0.003, "all methods": {"on_each_member's_sign": {"agree": 7, "disagree": 0}, "on_each_pair's_order": {"agree": 17}}, "LDA against r²SCAN+rVV10": {"on_each_member's_sign": {"agree": 7, "disagree": 0}, "on_each_pair's_order": {"agree": 17}, "mean_difference": -0.546, "mean_absolute_difference_as_percent_of_the_mean_size": 39.4, "mean_absolute_difference_in_changes_between_members_as_percent_of_their_mean_size": 52.7}, "HSE06 against r²SCAN+rVV10": {"on_each_member's_sign": {"agree": 3, "disagree": 0}, "on_each_pair's_order": {"agree": 3, "disagree": 0}, "mean_difference": 0.452, "mean_absolute_difference_as_percent_of_the_mean_size": 33.5, "mean_absolute_difference_in_changes_between_members_as_percent_of_their_mean_size": 45.5}}}, {"quantity": "the energy of the bridge over the first hollow (AbBcA BaCcB), in meV per cell"}]}